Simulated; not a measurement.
{"material": "Ibam Ba₂ZnBi₂(010) on Pm-3m KHgF₃(100)", "family": "junctions of semiconductors and insulators", "design": {"substrate": "KHgF3", "film": "Ba2ZnBi2", "fit": 1}, "method": "One abrupt interface between two stoichiometric slabs in vacuum, at 0 K, with the film strained to the substrate. Indices are on the axes of each space group's standard setting. Each crystal was relaxed beforehand in r²SCAN+rVV10 in VASP. The learned potential PET-MAD ranked its faces and endings, and with D3 chose the arrangement, and but for magnetic metals and some other magnets set the film's thinning and inner displacements and each slab's far face, which DFT holds as they are. r²SCAN+rVV10 in our DFT code (PAW, 480 eV, dipole correction) relaxed up to 6 Å on each side of the interface, and the same atoms of each slab alone, for up to three pairs of endings. The values are those of the pair with the highest work of separation less the cost of its two cuts, which is the potential's less what the bare slabs gain in DFT. Band edges are those of the unstrained bulk crystals in HSE06, plus any spin–orbit shift from r²SCAN in VASP, lined up by the atoms' potentials in each slab's middle, and followed to the interface along any field there.", "check_against_measurements": {"summary": "The valence offsets were compared with published measurements on 103 pairs, whatever face was measured, and the conduction offsets on 40, many of them derived from measured gaps. They were 0.91 and 0.93 eV off (root mean square). Half of the valence offsets were within 0.38 eV, but 19 missed by over 1 eV, and the worst by 3.9 eV. Sorted afterwards, those with a face that is said to be made neutral by a partly filled plane, or with a warning of a field, did no better than predicting no change, and those with a gap of over 6 eV were about 1.2 eV off. The work and the dipole are unchecked. About a fifth of the library was added after this comparison: most of its magnets, ordered alloys and semimetals, every crystal of over 24 atoms, and those with Pr, Nd or a noble gas.", "properties": {"valence offset": {"bar": "missed, with a mean error in a change of 0.92 eV, against a bar of 0.35 and 1.76 for predicting no change", "least_change_taken_as_resolved": "0.95 eV"}, "conduction offset": {"bar": "missed, with a mean error in a change of 0.70 eV, against a bar of 0.35 and 1.42 for predicting no change", "least_change_taken_as_resolved": "0.95 eV"}}}, "known_limit": "Our DFT code often warns that a k-mesh, which is shifted off Γ, lacks the crystal's symmetry. For 107 bulk crystals with that warning, the HSE06 gaps were within 0.1 eV of VASP's. Its effect on the slabs is untested.", "warnings": ["Spin–orbit coupling may close or invert Ba₂ZnBi₂'s gap, which these edges don't allow for, so they may be out by a few tenths of an eV.", "Nothing tests how far the two crystals would react in time, or whether this interface could be grown. Other faces, endings or oxygen contents can give very different values."], "caution": "Some of these results are doubtful; see the notes after them.", "substrate": {"formula": "KHgF3", "space_group": "Pm-3m", "lattice_lengths_A": [4.51, 4.51, 4.51], "face": "(100)", "cells_in_the_ending": 1, "outer_planes_before_relaxing": "HgF₂, KF at 2.3 Å", "on_the_relaxed_bare_face": "each element's outermost atom lies at a depth of 0.0 Å for F, 0.3 Å for Hg and 2.5 Å for K", "hse06_gap_eV": 2.17, "r2scan_rvv10_gap_without_spin_orbit_coupling_eV": 1.03, "spin_orbit_coupling_included": true, "bare_ionisation_energy_eV": 6.49, "bare_electron_affinity_eV": 4.32}, "film": {"formula": "Ba2ZnBi2", "space_group": "Ibam", "lattice_lengths_A": [7.304, 14.387, 7.094], "face": "(010)", "cells_in_the_ending": 1, "outer_planes_before_relaxing": "Ba₂, Bi₂ at 0.3 Å, Zn₂ at 1.9 Å", "on_the_relaxed_bare_face": "each element's outermost atom lies at a depth of 0.0 Å for Ba, 0.3 Å for Bi and 1.9 Å for Zn", "note": "The lattice lengths are the unstrained crystal's, and the bare levels the strained film's.", "hse06_gap_eV": 0.03, "r2scan_rvv10_gap_without_spin_orbit_coupling_eV": 0.37, "spin_orbit_coupling_included": true, "bare_ionisation_energy_eV": 2.52, "bare_electron_affinity_eV": 2.49}, "fit": "2 cells of Ba₂ZnBi₂(010) on 5 of KHgF₃(100), with [10-1] along [012], in 101.7 Å² and 205 atoms; the film is strained by +0.5% and −2.4% in the plane and +0.8% along its normal", "values": {"valence_offset_eV": 2.67, "conduction_offset_eV": 0.54, "work_of_separation_J_per_m2": 2.63, "shortest_distance_across_A": 2.42, "interface_dipole_eV": -1.29, "alignment": "a broken gap (type III), with the lower conduction edge in KHgF₃ and the higher valence edge in Ba₂ZnBi₂"}, "standard_errors": {"valence_offset_eV": 0.2, "conduction_offset_eV": 0.2, "interface_dipole_eV": 0.2}, "definitions": {"valence_offset_eV": "The film's valence edge less the substrate's.", "conduction_offset_eV": "The film's conduction edge less the substrate's.", "work_of_separation_J_per_m2": "The energy to part the interface into two relaxed slabs, with the film still strained.", "shortest_distance_across_A": "The shortest distance between an atom of the substrate and one of the film.", "interface_dipole_eV": "How far joining raises the film's levels against the substrate's, from where a common vacuum level puts them.", "standard_errors": "Rough allowances for tied endings, a field in a slab, charge in r²SCAN's bands or a semimetal's gap on the k-mesh. They aren't statistical, and leave out the method's own error."}, "search": ["the learned potential PET-MAD, with D3's dispersion, relaxed 32 placings of 2 pairs of endings, and has a work of separation of 2.48 J/m² for this one", "KHgF₃ ends, before relaxing and in one cell of its face, in HgF₂, KF at 2.3 Å", "Ba₂ZnBi₂ ends, before relaxing and in one cell of its face, in Ba₂, Bi₂ at 0.3 Å, Zn₂ at 1.9 Å"], "other_endings": [], "bonding": "shortest distance across 2.42 Å (Ba–F, the film's atom first); contacts within 1.17 times their covalent radii and 0.7 Å of both atoms' shortest: Ba–F 13.8 per nm² at 2.42–2.62 Å, Bi–Hg 3.9 per nm² at 2.76–2.79 Å", "structure": {"cell_A": [[4.51, 9.02, 0.0], [-9.02, 4.51, 0.0], [0.0, 0.0, 61.44]], "symbols": "K F Hg F F K F Hg F F K F Hg F F K F Hg F F K F Hg F F K F Hg F F K F Hg F F K F Hg F F K F Hg F F K F Hg F F K F Hg F F K F Hg F F K F Hg F F K F Hg F F K F Hg F F K F Hg F F K F Hg F F K F Hg F F K F Hg F F K F Hg F F K F Hg F F K F Hg F F K F Hg F F K F Hg F F K F Hg F F Ba Ba Bi Bi Zn Zn Bi Bi Ba Ba Ba Ba Bi Bi Zn Zn Bi Bi Ba Ba Ba Ba Bi Bi Zn Zn Bi Bi Ba Ba Ba Ba Bi Bi Zn Zn Bi Bi Ba Ba Ba Ba Bi Bi Zn Zn Bi Bi Ba Ba Ba Ba Bi Bi Zn Zn Bi Bi Ba Ba Ba Ba Bi Bi Zn Zn Bi Bi Ba Ba Ba Ba Bi Bi Zn Zn Bi Bi Ba Ba", "substrate_atoms": 125, "positions_from_the_learned_potential_A": [[-4.63, 4.2, 7.19], [-2.38, 7.48, 6.83], [-2.45, 6.67, 8.9], [-4.7, 6.42, 8.58], [-2.76, 4.45, 9.43], [-4.79, 4.52, 11.23], [-1.78, 6.75, 11.07], [-2.26, 6.77, 13.3], [-4.51, 6.77, 13.3], [-2.26, 4.51, 13.3], [-4.51, 4.51, 15.56], [-2.26, 6.77, 15.56], [-2.26, 6.77, 17.81], [-4.51, 6.77, 17.81], [-2.26, 4.51, 17.81], [-4.51, 4.51, 20.07], [-2.26, 6.77, 20.07], [-2.26, 6.77, 22.32], [-4.51, 6.77, 22.32], [-2.26, 4.51, 22.32], [-5.07, 4.41, 24.44], [-0.29, 6.88, 25.16], [-1.88, 6.65, 26.71], [-4.54, 6.13, 27.59], [-2.76, 5.6, 24.72], [-4.63, 8.71, 7.19], [-2.38, 11.99, 6.83], [-2.45, 11.18, 8.9], [-4.7, 10.93, 8.58], [-2.76, 8.96, 9.43], [-4.79, 9.03, 11.23], [-1.78, 11.26, 11.07], [-2.26, 11.28, 13.3], [-4.51, 11.28, 13.3], [-2.26, 9.02, 13.3], [-4.51, 9.02, 15.56], [-2.26, 11.28, 15.56], [-2.26, 11.28, 17.81], [-4.51, 11.28, 17.81], [-2.26, 9.02, 17.81], [-4.51, 9.02, 20.07], [-2.26, 11.28, 20.07], [-2.26, 11.28, 22.32], [-4.51, 11.28, 22.32], [-2.26, 9.02, 22.32], [-4.61, 9.25, 24.22], [-0.97, 10.81, 25.0], [-1.19, 10.09, 26.97], [-3.57, 11.56, 24.94], [-3.01, 8.47, 26.12], [-4.63, 13.22, 7.19], [-6.89, 7.48, 6.83], [-6.96, 6.67, 8.9], [-0.19, 1.91, 8.58], [-7.27, 4.45, 9.43], [4.23, 9.03, 11.23], [-6.29, 6.75, 11.07], [-6.77, 6.77, 13.3], [-0.0, 2.26, 13.3], [-6.77, 4.51, 13.3], [0.0, 0.0, 15.56], [-6.77, 6.77, 15.56], [-6.77, 6.77, 17.81], [-0.0, 2.26, 17.81], [-6.77, 4.51, 17.81], [0.0, 0.0, 20.07], [-6.77, 6.77, 20.07], [-6.77, 6.77, 22.32], [-0.0, 2.26, 22.32], [-6.77, 4.51, 22.32], [-0.12, 0.14, 24.03], [-6.96, 6.45, 24.71], [-7.32, 6.71, 26.86], [-0.23, 0.67, 26.52], [-6.39, 4.12, 26.7], [-0.12, 4.2, 7.19], [2.13, 7.48, 6.83], [2.06, 6.67, 8.9], [-0.19, 6.42, 8.58], [1.76, 4.45, 9.43], [-0.28, 4.52, 11.23], [2.73, 6.75, 11.07], [2.26, 6.77, 13.3], [-0.0, 6.77, 13.3], [2.26, 4.51, 13.3], [-0.0, 4.51, 15.56], [2.26, 6.77, 15.56], [2.26, 6.77, 17.81], [-0.0, 6.77, 17.81], [2.26, 4.51, 17.81], [-0.0, 4.51, 20.07], [2.26, 6.77, 20.07], [2.26, 6.77, 22.32], [-0.0, 6.77, 22.32], [2.26, 4.51, 22.32], [-0.06, 4.56, 23.76], [2.52, 6.87, 24.6], [-3.87, 11.89, 27.01], [0.37, 4.14, 26.18], [-5.65, 9.17, 26.73], [-0.12, 8.71, 7.19], [-2.38, 2.97, 6.83], [-2.45, 2.16, 8.9], [-0.19, 10.93, 8.58], [1.76, 8.96, 9.43], [-0.28, 9.03, 11.23], [-1.78, 2.24, 11.07], [-2.26, 2.26, 13.3], [-0.0, 11.28, 13.3], [2.26, 9.02, 13.3], [-0.0, 9.02, 15.56], [-2.26, 2.26, 15.56], [-2.26, 2.26, 17.81], [-0.0, 11.28, 17.81], [2.26, 9.02, 17.81], [-0.0, 9.02, 20.07], [-2.26, 2.26, 20.07], [-2.26, 2.26, 22.32], [-0.0, 11.28, 22.32], [2.26, 9.02, 22.32], [0.53, 9.03, 24.18], [-2.03, 2.41, 24.72], [-2.06, 3.94, 26.32], [-3.76, 2.69, 27.57], [1.35, 8.84, 26.88], [-4.72, 11.85, 54.61], [-7.45, 7.19, 54.61], [-1.85, 1.53, 54.33], [0.95, 6.23, 54.33], [-6.08, 9.52, 52.67], [1.81, 8.39, 52.67], [-6.95, 7.35, 51.07], [-5.23, 11.68, 51.07], [0.39, 6.03, 50.71], [-1.29, 1.72, 50.71], [-6.93, 7.36, 47.39], [-5.24, 11.67, 47.39], [0.4, 6.05, 47.06], [-1.29, 1.7, 47.06], [-1.57, 7.26, 45.42], [-0.45, 3.88, 45.43], [-4.68, 11.85, 43.79], [-7.5, 7.18, 43.79], [-1.86, 1.52, 43.46], [0.96, 6.23, 43.46], [-4.67, 11.87, 40.14], [-7.5, 7.16, 40.14], [-1.85, 1.54, 39.81], [0.96, 6.21, 39.81], [-6.08, 9.51, 38.17], [1.81, 8.39, 38.18], [-6.93, 7.34, 36.54], [-5.24, 11.69, 36.54], [0.39, 6.03, 36.21], [-1.29, 1.72, 36.21], [-6.92, 7.34, 32.95], [-5.25, 11.72, 32.96], [0.36, 6.1, 32.55], [-1.29, 1.83, 32.35], [-1.55, 7.34, 30.88], [-0.05, 4.07, 30.71], [-4.89, 11.74, 29.54], [-7.16, 7.09, 29.56], [-1.8, 1.27, 28.31], [1.53, 6.31, 26.85], [-2.46, 5.09, 54.61], [-0.68, 9.44, 54.61], [-4.1, 8.3, 54.33], [-5.81, 3.97, 54.33], [-3.83, 2.75, 52.67], [-4.96, 6.14, 52.67], [-0.18, 9.61, 51.07], [-2.97, 4.92, 51.07], [-6.37, 3.78, 50.71], [-3.55, 8.49, 50.71], [-0.16, 9.61, 47.39], [-2.99, 4.91, 47.39], [-6.37, 3.8, 47.06], [-3.55, 8.47, 47.06], [-8.34, 5.0, 45.42], [-2.7, 10.64, 45.43], [-2.42, 5.09, 43.79], [-0.73, 9.44, 43.79], [-4.12, 8.29, 43.46], [-5.8, 3.98, 43.46], [-2.42, 5.1, 40.14], [-0.73, 9.42, 40.14], [-4.11, 8.31, 39.81], [-5.8, 3.96, 39.81], [-3.83, 2.75, 38.17], [-4.96, 6.13, 38.18], [-0.17, 9.6, 36.54], [-2.99, 4.93, 36.54], [-6.37, 3.78, 36.21], [-3.55, 8.49, 36.21], [-0.15, 9.69, 32.97], [-2.94, 4.92, 32.87], [-6.38, 3.81, 32.61], [-3.56, 8.48, 32.54], [-8.33, 4.96, 30.84], [-2.7, 10.69, 30.93], [-1.91, 5.13, 29.09], [-0.6, 9.51, 29.57], [-4.11, 8.39, 28.45], [-5.35, 4.16, 28.87]], "relaxed_positions_A": [[-4.63, 4.2, 7.19], [-2.38, 7.48, 6.83], [-2.45, 6.67, 8.9], [-4.7, 6.42, 8.58], [-2.76, 4.45, 9.43], [-4.79, 4.52, 11.23], [-1.78, 6.75, 11.07], [-2.26, 6.77, 13.3], [-4.51, 6.77, 13.3], [-2.26, 4.51, 13.3], [-4.51, 4.51, 15.56], [-2.26, 6.77, 15.56], [-2.26, 6.77, 17.81], [-4.51, 6.77, 17.81], [-2.26, 4.51, 17.81], [-4.51, 4.51, 20.07], [-2.26, 6.77, 20.07], [-2.26, 6.77, 22.32], [-4.51, 6.77, 22.32], [-2.26, 4.51, 22.32], [-5.18, 4.7, 24.4], [-0.19, 6.72, 25.08], [-2.0, 6.25, 26.52], [-4.57, 6.27, 27.49], [-2.98, 6.26, 24.51], [-4.63, 8.71, 7.19], [-2.38, 11.99, 6.83], [-2.45, 11.18, 8.9], [-4.7, 10.93, 8.58], [-2.76, 8.96, 9.43], [-4.79, 9.03, 11.23], [-1.78, 11.26, 11.07], [-2.26, 11.28, 13.3], [-4.51, 11.28, 13.3], [-2.26, 9.02, 13.3], [-4.51, 9.02, 15.56], [-2.26, 11.28, 15.56], [-2.26, 11.28, 17.81], [-4.51, 11.28, 17.81], [-2.26, 9.02, 17.81], [-4.51, 9.02, 20.07], [-2.26, 11.28, 20.07], [-2.26, 11.28, 22.32], [-4.51, 11.28, 22.32], [-2.26, 9.02, 22.32], [-4.36, 9.13, 24.22], [-0.53, 11.03, 25.33], [-0.83, 10.06, 27.22], [-3.2, 11.57, 24.73], [-2.59, 8.76, 26.16], [-4.63, 13.22, 7.19], [-6.89, 7.48, 6.83], [-6.96, 6.67, 8.9], [-0.19, 1.91, 8.58], [-7.27, 4.45, 9.43], [4.23, 9.03, 11.23], [-6.29, 6.75, 11.07], [-6.77, 6.77, 13.3], [0.0, 2.26, 13.3], [-6.77, 4.51, 13.3], [0.0, 0.0, 15.56], [-6.77, 6.77, 15.56], [-6.77, 6.77, 17.81], [0.0, 2.26, 17.81], [-6.77, 4.51, 17.81], [0.0, 0.0, 20.07], [-6.77, 6.77, 20.07], [-6.77, 6.77, 22.32], [0.0, 2.26, 22.32], [-6.77, 4.51, 22.32], [-0.14, 0.07, 24.01], [-6.99, 6.72, 24.69], [-7.25, 6.84, 26.91], [0.06, 0.59, 26.46], [-6.22, 4.27, 26.68], [-0.12, 4.2, 7.19], [2.13, 7.48, 6.83], [2.06, 6.67, 8.9], [-0.19, 6.42, 8.58], [1.76, 4.45, 9.43], [-0.28, 4.52, 11.23], [2.73, 6.75, 11.07], [2.26, 6.77, 13.3], [0.0, 6.77, 13.3], [2.26, 4.51, 13.3], [0.0, 4.51, 15.56], [2.26, 6.77, 15.56], [2.26, 6.77, 17.81], [0.0, 6.77, 17.81], [2.26, 4.51, 17.81], [0.0, 4.51, 20.07], [2.26, 6.77, 20.07], [2.26, 6.77, 22.32], [0.0, 6.77, 22.32], [2.26, 4.51, 22.32], [-0.11, 4.31, 24.02], [2.69, 6.96, 24.54], [-3.54, 11.86, 26.86], [0.16, 4.19, 26.57], [-5.6, 9.1, 26.51], [-0.12, 8.71, 7.19], [-2.38, 2.97, 6.83], [-2.45, 2.16, 8.9], [-0.19, 10.93, 8.58], [1.76, 8.96, 9.43], [-0.28, 9.03, 11.23], [-1.78, 2.24, 11.07], [-2.26, 2.26, 13.3], [0.0, 11.28, 13.3], [2.26, 9.02, 13.3], [0.0, 9.02, 15.56], [-2.26, 2.26, 15.56], [-2.26, 2.26, 17.81], [0.0, 11.28, 17.81], [2.26, 9.02, 17.81], [0.0, 9.02, 20.07], [-2.26, 2.26, 20.07], [-2.26, 2.26, 22.32], [0.0, 11.28, 22.32], [2.26, 9.02, 22.32], [0.43, 9.01, 24.19], [-1.86, 2.0, 24.49], [-2.92, 3.5, 26.14], [-3.22, 2.82, 29.38], [1.56, 8.92, 26.88], [-4.67, 11.88, 54.72], [-7.41, 7.21, 54.72], [-1.8, 1.56, 54.44], [0.99, 6.25, 54.44], [-6.04, 9.54, 52.78], [1.85, 8.42, 52.78], [-6.91, 7.38, 51.18], [-5.19, 11.71, 51.18], [0.43, 6.06, 50.82], [-1.25, 1.75, 50.82], [-6.88, 7.38, 47.5], [-5.2, 11.7, 47.5], [0.44, 6.08, 47.17], [-1.25, 1.73, 47.17], [-1.53, 7.28, 45.53], [-0.41, 3.9, 45.54], [-4.64, 11.88, 43.9], [-7.46, 7.21, 43.9], [-1.82, 1.55, 43.57], [1.01, 6.26, 43.57], [-4.63, 11.89, 40.25], [-7.46, 7.19, 40.25], [-1.81, 1.57, 39.92], [1.0, 6.24, 39.92], [-6.04, 9.54, 38.28], [1.85, 8.41, 38.29], [-6.89, 7.37, 36.65], [-5.2, 11.72, 36.65], [0.43, 6.06, 36.32], [-1.25, 1.75, 36.32], [-6.94, 7.28, 33.09], [-5.21, 11.83, 32.96], [0.37, 6.27, 32.63], [-1.25, 1.82, 32.4], [-1.95, 7.58, 31.27], [-0.07, 4.09, 30.92], [-4.53, 11.76, 29.44], [-7.09, 7.29, 29.63], [-1.46, 1.43, 28.2], [1.64, 6.34, 26.73], [-2.42, 5.11, 54.72], [-0.64, 9.46, 54.72], [-4.06, 8.32, 54.44], [-5.77, 4.0, 54.44], [-3.79, 2.78, 52.78], [-4.92, 6.16, 52.78], [-0.14, 9.63, 51.18], [-2.93, 4.94, 51.18], [-6.33, 3.8, 50.82], [-3.5, 8.51, 50.82], [-0.12, 9.64, 47.5], [-2.95, 4.93, 47.5], [-6.32, 3.82, 47.17], [-3.51, 8.49, 47.17], [-8.3, 5.03, 45.53], [-2.66, 10.67, 45.54], [-2.38, 5.11, 43.9], [-0.69, 9.46, 43.9], [-4.08, 8.31, 43.57], [-5.76, 4.0, 43.57], [-2.37, 5.13, 40.25], [-0.69, 9.44, 40.25], [-4.07, 8.33, 39.92], [-5.76, 3.98, 39.92], [-3.79, 2.77, 38.28], [-4.92, 6.16, 38.29], [-0.13, 9.62, 36.65], [-2.95, 4.95, 36.65], [-6.33, 3.8, 36.32], [-3.5, 8.51, 36.32], [-0.11, 9.74, 33.19], [-2.89, 4.9, 32.98], [-6.25, 3.76, 32.56], [-3.74, 8.64, 32.83], [-8.16, 5.03, 30.8], [-2.52, 10.5, 30.97], [-1.2, 6.05, 29.18], [-0.1, 8.98, 29.68], [-3.95, 8.5, 28.22], [-5.12, 4.28, 28.85]], "largest_force_eV_per_A": 0.034}, "notes_on_the_results": {"warnings": ["In r²SCAN's narrower gaps the two crystals' bands overlap, so charge that passes between them may make the offsets too small.", "The joined cell has rearranged, moving an atom of Hg in KHgF₃ by 3.3 Å and an atom of Ba in Ba₂ZnBi₂ by 2.4 Å, and another search could end elsewhere.", "The crystals have begun to react or mix, and the values include that. These atoms have lost at least half of their shortest bonds to their own crystal, and are bonded to the other: 6 F of KHgF₃ (from Hg to Ba), 1 Hg of KHgF₃ (from F to Ba) and 1 Ba of Ba₂ZnBi₂ (from Bi to F).", "In the joined cell, through much of the slab of KHgF₃, some distances between neighbours have changed by about 0.6 Å beyond any strain, so it may no longer have the structure that is named."]}, "run_times": ["structure search with the learned potential PET-MAD and D3 (205 atoms): 792 s on 16 vCPUs (Intel Xeon).", "r²SCAN+rVV10 potentials and edges of a bulk crystal in our DFT code, 2 runs (5 to 10 atoms): 4 to 13 s each on 16 vCPUs (AMD EPYC).", "HSE06 band edges of a bulk crystal in our DFT code, 2 runs (5 to 10 atoms): 11 to 21 s each on 16 vCPUs (AMD EPYC, Intel Xeon).", "r²SCAN+rVV10 relaxation of a slab in our DFT code, 3 runs (80 to 205 atoms): 90 to 1,532 s each on 16 vCPUs (AMD EPYC).", "r²SCAN+rVV10 single point of a slab in our DFT code, 3 runs (80 to 205 atoms): 57 to 289 s each on 16 vCPUs (AMD EPYC)."]}